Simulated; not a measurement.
{"formula": "La4Pt2Ag5", "space_group": "P2/m", "property": "plasma frequency and Fermi velocity", "method": {"name": "r²SCAN", "program": "The DFT code and BoltzTraP2 26.3.1", "known_error": "In our tests on 28 metals, its plasma frequencies missed the measured ones by 13% in the median and were mostly too high, most of all in the magnets Fe and FeSn, at 1.7 and 2.6 times the measured."}, "notes": ["BoltzTraP2 interpolated the bands from 1548 irreducible k-points. The sums over the Fermi surface are at 300 K, without spin–orbit coupling. The plasma frequency is Drude's, unscreened. All electrons are taken to have one mean free path λ, which isn't calculated. Correlations that make electrons heavier are left out."], "structure": {"cell": {"a": 7.496, "b": 3.953, "c": 9.353, "beta": 94.88}, "sites": [["La", "2m", 0.2627, 0, 0.5648], ["La", "2m", 0.3069, 0, 0.1389], ["Pt", "2n", 0.4278, 0.5, 0.3526], ["Ag", "1b", 0, 0.5, 0], ["Ag", "2n", 0.0395, 0.5, 0.3126], ["Ag", "2n", 0.3154, 0.5, 0.8559]], "relaxed_in": "r²SCAN", "starting_structure": "a guess, made by putting other elements into a known structure and scaling its cell"}, "values": {"plasma_frequency_eV": 3.05, "rms_fermi_velocity_1e5_m_per_s": 3.72, "resistivity_times_mean_free_path_1e-16_ohm_m2": 21.3, "lowest_plasma_frequency_eV": 2.72, "highest_plasma_frequency_eV": 3.25, "resistivity_times_mean_free_path_along_best_axis_1e-16_ohm_m2": 19.2, "resistivity_times_mean_free_path_along_worst_axis_1e-16_ohm_m2": 27.3}, "ground_state": {"method": "r²SCAN", "program": "dft", "energy_above_hull_meV_per_atom": 73, "magnetic_order": "none"}, "notes_on_the_results": {"notes": ["The plasma frequency is 3.25 eV at 18° from c, 3.15 along b and 2.72 at 18° from the normal to the bc plane, with a root mean square of 3.05. On their own k-mesh, these sums have 0.65 states per eV and atom at the Fermi level.", "The resistivity times λ is 19.2 × 10⁻¹⁶ Ω m² at 15° from [10−1], 19.3 along b and 27.3 at 22° from the normal to the bc plane, with a harmonic mean of 21.3."]}, "run_times": {"this_property": ["r²SCAN single point with band energies, 8 runs (11 atoms, 168 k-points): from 13 s (bands at 215 k-points) to 37 s (bands at 774 k-points) on 16 vCPUs, summing to 3.4 min.", "BoltzTraP2, band interpolation and Boltzmann transport, 4 runs (11 atoms, 8 bands): from 2 s (80 irreducible k-points) to 10 s (1,548 irreducible k-points) on 4 vCPUs (Intel Xeon), summing to 21 s.", "Together these used 56 vCPU-minutes."]}}